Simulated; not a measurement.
{"property": "energy of slip along a plane", "host": "V", "host_structure": "bcc", "slip": "slip by 1/2[1 -1 1] on (1 1 0)", "condition": "+2% of biaxial strain", "series": ["The slip by 1/2[1 -1 1] on (1 1 0) in bcc V, by biaxial strain"], "definition": "It's the generalised stacking-fault energy: the excess over the perfect crystal, for each unit of area, as the crystal above a plane slips on that below. Its highest value is the unstable fault energy, and isn't a dislocation's Peierls barrier. On the straight path the atoms and the cell relax only along the normal. Its second half mirrors its first. No atom relaxes along the vector, and the plane keeps its smallest cell, so a lower route may exist. The strain lies in the fault's plane, and the crystal is free along the normal.", "method": "r²SCAN, with plane waves and PAW, in a leaning periodic cell of 11 atoms with no vacuum, and one slip plane in its 22 Å. The learned potential PET-MAD mapped 99 shifts, up to 0.9 Å to either side of the straight path, in the unstrained neutral crystal. It found no route over 4% lower, and r²SCAN's top fell by under 2% when it was shaken and freed sideways. The plane waves faded out smoothly about a cutoff of 390 eV, with Gaussian smearing of 0.2 eV, and energies are taken to zero width. It was relaxed on 17×17×2 (generalised) k-points, and its energy is on 33×33×4 (generalised). The DFT code's search for lower electronic states ran on each final structure, and included magnetic ones. PBEsol, RPBE and LDA repeated the highest points as single points on r²SCAN's structures, at 360, 360 and 360 eV. The structures were scaled by 0.992 for PBEsol, 1.013 for RPBE and 0.981 for LDA, which brings the pure host to that functional's own volume. There is no spin–orbit coupling, and no vibration or temperature. Neighbours are listed out to 3.15 Å, or to 1.22 times the nearest one's distance if that is more.", "known_errors": "The energy of slip hasn't been checked against measurements. Cells half as long again moved six curves' tops by 0.3% on average. A search on a wider grid, with about four times the points, found no lower unbroken path for any of 20 curves drawn at random. The effect of strain or of carriers hasn't been checked against measurements.", "geometry_r2SCAN": {"vector_in_the_printed_cells_ang": [0.878, -2.484, 0.0], "its_length_ang": 2.635, "gap_between_the_atomic_planes_ang": 2.041}, "straight_path": {"highest_energy_mJ_per_m2": {"r2SCAN": 779, "PBEsol": 795, "RPBE": 709, "LDA": 815}, "agreement": "The methods agree on the sign. They span 106, or 14% of their mean size.", "its_share_of_the_vector": 0.5, "steepest_slope_r2SCAN_GPa": 9.36, "curve_r2SCAN": {"share_of_the_vector": [0.1, 0.2, 0.3, 0.4, 0.5], "energy_mJ_per_m2": [82.5, 275, 516, 708, 779], "restoring_stress_GPa": [6.11, 9.05, 8.64, 5.05, 0.0], "expansion_along_the_normal_ang": [0.01, 0.06, 0.13, 0.18, 0.2], "shortest_distance_across_the_plane_ang": ["V–V 2.48", "V–V 2.47", "V–V 2.50", "V–V 2.53", "V–V 2.57"]}, "at_the_highest_point_r2SCAN": {"on_the_coarser_mesh_mJ_per_m2": 778, "nearest_inequivalent_atoms": [{"element": "V", "height_ang": -5.2, "neighbours_ang": "2 V at 2.535, 2 V at 2.552, 4 V at 2.635, 2 V at 2.956, 2 V at 2.971, 2 V at 3.043", "bader_charge_e": 0.01}, {"element": "V", "height_ang": -3.17, "neighbours_ang": "2 V at 2.535, 2 V at 2.567, 4 V at 2.635, 2 V at 2.956, 2 V at 2.984, 2 V at 3.043", "bader_charge_e": 0.02}, {"element": "V", "height_ang": -1.1, "neighbours_ang": "4 V at 2.568, 4 V at 2.635, 2 V at 2.984, 2 V at 3.043", "bader_charge_e": -0.03}], "cell_ang": [[2.635, 0.0, 0.0], [-0.878, 2.484, 0.0], [-1.318, 0.0, 22.653]], "atoms_ang": ["V 0.878 1.242 0.913", "V 0.000 0.000 2.950", "V 0.878 1.242 4.999", "V 0.000 0.000 7.027", "V 0.878 1.242 9.094", "V -0.439 1.242 11.300", "V 1.318 0.000 13.367", "V -0.439 1.242 15.395", "V 1.318 0.000 17.444", "V -0.439 1.242 19.482", "V 1.318 0.000 21.524"]}}, "perfect_crystal_r2SCAN": {"space_group": "Im-3m (229)", "unstrained_cell_to_which_the_indices_refer": {"a_ang": 2.983, "b_ang": 2.983, "c_ang": 2.983, "alpha": 90.0, "beta": 90.0, "gamma": 90.0}, "bulk_modulus_at_fixed_shape_and_sites_GPa": 193, "stress_xx_yy_zz_GPa_tension_positive": [1.5, 2.3, 0.0], "atoms": [{"element": "V", "neighbours_ang": "4 V at 2.546, 4 V at 2.635, 4 V at 2.966, 2 V at 3.043", "bader_charge_e": 0.0}]}, "run_times": ["r²SCAN relaxation of the perfect crystal, in the DFT code (1 atoms): 14 s on 8 vCPUs (AMD EPYC).", "a search of paths of slip on the learned potential PET-MAD (6 atoms): 30 s on 16 vCPUs (AMD EPYC).", "r²SCAN single points of the perfect crystal, in the DFT code (11 atoms): 1,222 s on 8 vCPUs (Intel Xeon).", "r²SCAN relaxations and single points along a slip, in the DFT code, 2 runs (11 atoms): 3,154 to 5,238 s each on 16 vCPUs (AMD EPYC 9755, Intel Xeon 6975P-C).", "PBEsol search for the perfect crystal's volume, in the DFT code (1 atoms): 6 s on 8 vCPUs (AMD EPYC).", "PBEsol single points on r²SCAN's structures, in the DFT code (11 atoms): 222 s on 16 vCPUs (Intel Xeon 6975P-C).", "RPBE search for the perfect crystal's volume, in the DFT code (1 atoms): 12 s on 8 vCPUs (Intel Xeon).", "RPBE single points on r²SCAN's structures, in the DFT code (11 atoms): 280 s on 16 vCPUs (Intel Xeon).", "LDA search for the perfect crystal's volume, in the DFT code (1 atoms): 6 s on 8 vCPUs (AMD EPYC).", "LDA single points on r²SCAN's structures, in the DFT code (11 atoms): 199 s on 16 vCPUs (Intel Xeon 6975P-C)."]}